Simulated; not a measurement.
{"title": "A molecule breaks one of a surface atom's bonds (the etchant: H₂O; the proton's relay: none; the surface: Si(111), with one Cl on each top Si atom; the site: 1; the bond: to *Si (a back bond); the atom's end groups: Cl₃; the atom's bonds to the solid: 1; the earlier steps: 2 × Cl₂)", "sort": "a molecule breaks one of a surface atom's bonds", "series": [{"series": "A molecule breaks one of a surface atom's bonds (the proton's relay: none; the surface: Si(111), with one Cl on each top Si atom; the site: 1; the bond: to *Si (a back bond); the atom's end groups: Cl₃; the atom's bonds to the solid: 1; the earlier steps: 2 × Cl₂)", "what_changes": "the etchant", "here": "H₂O"}, {"series": "A molecule breaks one of a surface atom's bonds (the etchant: H₂O; the proton's relay: none; the atom's end groups: Cl₃; the atom's bonds to the solid: 1; the earlier steps: 2 × Cl₂; the kind of bond: one to the solid)", "what_changes": "the surface and its site", "here": "Si(111), with one Cl on each top Si atom; site 1; (*Si)SiCl₃; bond to *Si (a back bond)"}, {"series": "A molecule breaks one of a surface atom's bonds (the etchant: H₂O; the proton's relay: none; the surface: Si(111), with one Cl on each top Si atom; the site: 1; the atom's end groups at first: Cl; the kind of bond: one to the solid; the earlier steps' gas: Cl₂)", "what_changes": "the number of earlier steps on that atom", "here": "2, (*Si)SiCl₃, bond to *Si (a back bond)"}, {"series": "A molecule breaks one of a surface atom's bonds (the etchant: H₂O; the proton's relay: none; the surface: Si(111), with one X on each top Si atom; the site: 1; the bond: to *Si (a back bond); the atom's end groups: X₃; the atom's bonds to the solid: 1; the earlier steps: 2 × X₂)", "what_changes": "the halogen X", "here": "Cl"}], "method": "The structures were to be converged with r²SCAN+rVV10 on a slab, in the DFT code, after any search for them with a learned potential.", "no_result": "The step wasn't searched, since the product of the earlier step (*Si)₂SiCl₂ + Cl₂(g) → (*Si)SiCl₃ + *SiCl rearranged as it relaxed. ", "run_times": ["search for the lowest product with the learned potential PET-MAD and D3(BJ), 3 runs (74 to 76 atoms): 94 to 251 s each on 16 vCPUs (AMD EPYC, Intel Xeon).", "r²SCAN+rVV10 relaxation, with the learned potential PET-MAD choosing the steps, 4 runs (72 to 76 atoms): 22 to 36 s each on 16 vCPUs (AMD EPYC).", "r²SCAN+rVV10 single point, with a search for lower electronic states, 4 runs (72 to 76 atoms): 39 to 45 s each on 16 vCPUs (AMD EPYC).", "r²SCAN+rVV10 relaxation of a molecule in the DFT code, with the learned potential PET-MAD choosing the steps (2 atoms): 10 s on 8 vCPUs (AMD EPYC).", "r²SCAN+rVV10 single point of a molecule in the DFT code, with a search for lower electronic states (2 atoms): 13 s on 8 vCPUs (AMD EPYC)."]}